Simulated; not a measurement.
{"formula": "Ba3Ag4Sn8", "space_group": "C2/m", "property": "orbital make-up of the electronic states", "method": {"name": "r²SCAN, with Löwdin's projections of the states", "program": "our DFT code", "known_error": "In our tests on 61 crystals, our DFT code and VASP agreed within 0.05 eV on a centre and 1 point on a share nine times in ten, but another choice of orbitals often changes a share by 10 to 60% of itself, and typically moves a centre by 0.1 eV, or by 0.3 for an early metal's d and 0.7 for a metal's p."}, "notes": ["Our DFT code projects the states on free atoms' orbitals, made orthogonal by Löwdin's method, and our own script averages over energy, so counts and shares are approximate.", "A shell's centre is the mean energy of the middle 80% of its filled states, over all its element's atoms, and its marks are the means around their 10% and 90% points. Its count includes its share of the bonds, so a formally empty shell has one too.", "Energies are from the Fermi level, and states are counted down to −12 eV, or −17 for Ba 5p, Sn 5s and Sn 5p. A shell may have gaps between its marks, so its centre is a mean and needn't be a level. Weight in a distant band can pull a mark far out, and the centre too.", "Densities of states are of both spins, and are converged to about 5%, except beside narrow peaks and in dips. Those at the Fermi level are averaged over about 0.1 eV, so beside a steep edge they take in its tail.", "The rest of the states lies in shells that aren't named, such as most elements' outer s, or in no orbital, as between the atoms. Most metals' empty p shells aren't projected on, so their neighbours' counts and shares take in part of that weight.", "The empty d shell of Ba is projected on for the shares, and not for the counts.", "The d shell of Ba is wide enough to take in part of the neighbours' states, so its weight at the Fermi level can be too high.", "These states are calculated without spin–orbit coupling, which would split Ba 5p and Sn 5p."], "structure": {"cell": {"a": 18.37, "b": 6.947, "c": 6.748, "beta": 99.13}, "sites": [["Ba", "2a", 0, 0, 0], ["Ba", "4i", 0.3292, 0, 0.6681], ["Ag", "4h", 0, 0.2105, 0.5], ["Ag", "4i", 0.2097, 0, 0.1628], ["Sn", "4i", 0.1301, 0, 0.4752], ["Sn", "4i", 0.4752, 0, 0.1984], ["Sn", "8j", 0.1622, 0.2578, 0.8321]], "relaxed_in": "r²SCAN", "starting_structure": "a guess, made by putting other elements into another crystal's structure, and relaxing or resizing it with learned potentials"}, "values": {"filled_shells": {"Ba 5p": {"electrons_per_atom": 6.0, "centre_eV": -14.19, "lower_mark_eV": -14.3, "upper_mark_eV": -13.9}, "Ag 4d": {"electrons_per_atom": 9.8, "centre_eV": -5.17, "lower_mark_eV": -5.8, "upper_mark_eV": -4.3}, "Sn 5s": {"electrons_per_atom": 1.6, "centre_eV": -7.34, "lower_mark_eV": -9.7, "upper_mark_eV": -2.6}, "Sn 5p": {"electrons_per_atom": 3.0, "centre_eV": -2.78, "lower_mark_eV": -7.0, "upper_mark_eV": -0.7}}, "states_at_the_fermi_level_per_eV_per_atom": 0.28, "mean_states_per_eV_per_atom_in_ranges_from_the_fermi_level": {"−1.5 to 0 eV": 0.39, "−0.3 to 0 eV": 0.25, "0 to 0.3 eV": 0.25, "0 to 1.5 eV": 0.4}, "shares_at_the_fermi_level_percent": {"Sn 5p": 60, "Ba 5d": 17, "Sn 5s": 9, "Ag 4d": 5, "the rest": 8}, "states_at_the_fermi_level_per_eV_per_atom_of_its_element": {"Ba 5d": 0.24, "Ag 4d": 0.049, "Sn 5s": 0.049, "Sn 5p": 0.32}}, "ground_state": {"method": "r²SCAN", "program": "our DFT code", "energy_above_hull_meV_per_atom": 0, "magnetic_order": "none"}, "notes_on_the_results": {"notes": ["Within 1.5 eV of the Fermi level the density of states, per eV and atom and averaged over about 0.1 eV, is highest (0.57) at +1.05 eV. Within 1.5 eV of the Fermi level it is lowest (0.21) at +0.25 eV."]}, "run_times": {"this_property": ["Our DFT code, r²SCAN single point with density of states, 2 runs (15 atoms, 6×6×6 k-mesh, 10×10×10 k-mesh for the density of states): 1.8 to 2.0 min each on 16 vCPUs (AMD EPYC).", "Of these, the runs added for the analysis of the shells (methods run: r²SCAN) used 32 vCPU-minutes.", "Of these, the runs added for the analysis of the Fermi level (methods run: r²SCAN) used 29 vCPU-minutes.", "A calculation may also rest on runs that weren't added for it."]}}